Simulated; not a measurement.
{"formula": "Ba3In2As4", "space_group": "Pnnm", "property": "effective masses", "method": {"name": "r²SCAN+rVV10 without spin–orbit coupling or phonons, as the bare bands' conductivity masses, averaged over each edge's carriers at 300 K", "program": "The DFT code and BoltzTraP2 26.3.1", "known_error": "In our tests against HSE06 with spin–orbit coupling, r²SCAN's mean masses were 8% off for the electrons of 12 semiconductors and 13% off for the holes of nine, which were mostly too light."}, "notes": ["A carrier's mass is the harmonic mean over directions.", "The distance to the next band is the least at one k-point, among the states within 0.1 eV of the edge.", "Spin–orbit coupling on its heavy atoms can change the masses markedly."], "caution": "The crystal's structure or ground state is in some doubt; see the notes after the results.", "structure": {"cell": {"a": 7.471, "b": 17.154, "c": 4.523}, "sites": [["Ba", "2a", 0, 0, 0], ["Ba", "4g", 0.3098, 0.2021, 0], ["In", "4g", 0.1296, 0.4172, 0], ["As", "4g", 0.2264, 0.5675, 0], ["As", "4g", 0.2526, 0.8383, 0]], "relaxed_in": "r²SCAN+rVV10", "starting_structure": "a guess, made by putting other elements into another crystal's structure, and relaxing or resizing it with learned potentials"}, "values": {"electron_mass_mₑ": 0.14, "electron_masses_by_direction_mₑ": {"along c": 0.11, "along a": 0.15, "along b": 0.19}, "electron_density_of_states_mass_mₑ": 0.13, "effective_density_of_conduction_states_at_300_K_per_cm3": 1.2e+18, "conduction_bottom_at": "Γ", "distance_to_the_next_conduction_band_eV": 0.24, "hole_mass_mₑ": 0.39, "hole_masses_by_direction_mₑ": {"along c": 0.17, "along b": 0.59, "along a": 5.3}, "hole_density_of_states_mass_mₑ": 0.88, "effective_density_of_valence_states_at_300_K_per_cm3": 2.1e+19, "valence_top_at": "Γ", "distance_to_the_next_valence_band_eV": 0.13}, "ground_state": {"method": "r²SCAN+rVV10", "program": "dft", "energy_above_hull_meV_per_atom": 0, "magnetic_order": "none"}, "notes_on_the_results": {"notes": ["The remaining notes are on the crystal's structure and ground state.", "In r²SCAN+rVV10, a gap as narrow as this crystal's is often half the real one, or less."]}, "run_times": {"this_property": ["r²SCAN+rVV10 single point with band energies, 6 runs (18 atoms, 48 k-points): from 12 s (bands at 27 k-points) to 57 s (bands at 320 k-points) on 16 vCPUs (AMD EPYC), summing to 3.5 min.", "BoltzTraP2, band interpolation and Boltzmann transport (18 atoms, 7 bands, 482 irreducible k-points): 12 s on 4 vCPUs (AMD EPYC).", "Together these used 56 vCPU-minutes."]}}